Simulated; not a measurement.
{"formula": "SrIrAl9", "space_group": "P6_3/mmc", "property": "orbital make-up of the electronic states", "method": {"name": "r²SCAN, with Löwdin's projections of the states", "program": "our DFT code", "known_error": "In our tests on 61 crystals, our DFT code and VASP agreed within 0.05 eV on a centre and 1 point on a share nine times in ten, but another choice of orbitals often changes a share by 10 to 60% of itself, and typically moves a centre by 0.1 eV, or by 0.3 for an early metal's d and 0.7 for a metal's p."}, "notes": ["Our DFT code projects the states on free atoms' orbitals, made orthogonal by Löwdin's method, and our own script averages over energy, so counts and shares are approximate.", "A shell's centre is the mean energy of the middle 80% of its filled states, over all its element's atoms, and its marks are the means around their 10% and 90% points. Its count includes its share of the bonds, so a formally empty shell has one too.", "Energies are from the Fermi level, and states are counted down to −12 eV, or −17 for Al 3p. A shell may have gaps between its marks, so its centre is a mean and needn't be a level. Weight in a distant band can pull a mark far out, and the centre too.", "Densities of states are of both spins, and are converged to about 5%, except beside narrow peaks and in dips. Those at the Fermi level are averaged over about 0.1 eV, so beside a steep edge they take in its tail.", "The rest of the states lies in shells that aren't named, such as most elements' outer s, or in no orbital, as between the atoms. Most metals' empty p shells aren't projected on, so their neighbours' counts and shares take in part of that weight.", "The empty d shell of Sr is projected on for the shares, and not for the counts.", "The d shell of Sr is wide enough to take in part of the neighbours' states, so its weight at the Fermi level can be too high.", "These states are calculated without spin–orbit coupling, which would split Ir 5d."], "structure": {"cell": {"a": 7.56, "c": 8.261}, "sites": [["Sr", "2b", 0, 0, 0.25], ["Ir", "2c", "1/3", "2/3", 0.25], ["Al", "6h", 0.5267, 0.0534, 0.25], ["Al", "12k", 0.2091, 0.4182, 0.0117]], "relaxed_in": "r²SCAN", "starting_structure": "a guess, made by putting other elements into another crystal's structure, and relaxing or resizing it with learned potentials"}, "values": {"filled_shells": {"Ir 5d": {"electrons_per_atom": 8.2, "centre_eV": -3.98, "lower_mark_eV": -5.7, "upper_mark_eV": -2.0}, "Al 3p": {"electrons_per_atom": 2.2, "centre_eV": -3.75, "lower_mark_eV": -8.1, "upper_mark_eV": -0.8}}, "states_at_the_fermi_level_per_eV_per_atom": 0.34, "mean_states_per_eV_per_atom_in_ranges_from_the_fermi_level": {"−1.5 to 0 eV": 0.34, "−0.3 to 0 eV": 0.3, "0 to 0.3 eV": 0.29, "0 to 1.5 eV": 0.36}, "shares_at_the_fermi_level_percent": {"Al 3p": 61, "Sr 4d": 7, "Ir 5d": 6, "the rest": 26}, "states_at_the_fermi_level_per_eV_per_atom_of_its_element": {"Sr 4d": 0.27, "Ir 5d": 0.22, "Al 3p": 0.25}}, "ground_state": {"method": "r²SCAN", "program": "our DFT code", "energy_above_hull_meV_per_atom": 1, "magnetic_order": "none"}, "notes_on_the_results": {"notes": ["Within 1.5 eV of the Fermi level the density of states, per eV and atom and averaged over about 0.1 eV, is highest (0.53) at +1.10 eV. Within 1.5 eV of the Fermi level it is lowest (0.24) at +0.35 eV."]}, "run_times": {"this_property": ["Our DFT code, r²SCAN single point with density of states, 2 runs (22 atoms, 180 k-points, 800-point k-mesh for the density of states): 21 to 25 s each on 16 vCPUs (AMD EPYC).", "Of these, the runs added for the analysis of the shells (methods run: r²SCAN) used 6.7 vCPU-minutes.", "Of these, the runs added for the analysis of the Fermi level (methods run: r²SCAN) used 5.6 vCPU-minutes.", "A calculation may also rest on runs that weren't added for it."]}}